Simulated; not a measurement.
{"material": "Fddd TiGe₂(010) on R-3m KLaS₂(0001)", "family": "metals on semiconductors and insulators", "design": {"substrate": "KLaS2", "film": "TiGe2", "fit": 1}, "method": "One abrupt interface between two stoichiometric slabs in vacuum, at 0 K, with the film strained to the substrate. Indices are on the axes of each space group's standard setting. Each crystal was relaxed beforehand in r²SCAN+rVV10 in VASP. The learned potential PET-MAD ranked its faces and endings, and with D3 chose the arrangement, and but for magnetic metals and some other magnets set the film's thinning and inner displacements and each slab's far face, which DFT holds as they are. r²SCAN+rVV10 in our DFT code (PAW, 480 eV, dipole correction) relaxed up to 6 Å on each side of the interface, and the same atoms of each slab alone, for up to three pairs of endings. The values are those of the pair with the highest work of separation less the cost of its two cuts, which is the potential's less what the bare slabs gain in DFT. Band edges are those of the unstrained bulk crystals in HSE06, plus any spin–orbit shift from r²SCAN in VASP, lined up by the atoms' potentials in each slab's middle, and followed to the interface along any field there.", "check_against_measurements": {"summary": "The barriers were compared with published measurements on 249 pairs, whatever face was measured and with a pair's two barriers related by its measured gap, and were 0.45 eV off for electrons and 0.53 for holes (root mean square), with the largest misses on wide gaps. Their differences between two substrates under one metal beat predicting none, though for electrons only narrowly without the gaps of over 5 eV, but those between two metals on one substrate didn't: they were 0.44 eV off against 0.38, though 70% of those measured at 0.2 eV or more had the right sign. The works were compared with those of 62 pairs, mostly from liquid drops on ceramics or glass and then raised by 28% (the median by which the solid metals' calculated surface energies exceed their liquids' measured surface tensions), and were 0.76 J/m² too high on average, most of all on nitrides, SiC and diamond, and their differences were worse than predicting none (1.04 against 0.54 J/m²). The dipole is unchecked. Where two metals' barriers were calculated to differ by 0.65 eV or more, the measured difference was typically a third of that, so a ranking of metals is the calculation's, and may not hold in real contacts. The 25 electron barriers that were calculated at 0.6 eV or less, with 1.5 eV or more for holes, were 0.5 eV too low on average. About a fifth of the library was added after this comparison: most of its magnets, ordered alloys and semimetals, every crystal of over 24 atoms, and those with Pr, Nd or a noble gas. Eleven electron barriers with those metals, seven of them Cr's, were then 0.77 eV off, or 0.43 without Cr on BN, which was 2.2 eV too low. Three more were stopped unfinished.", "properties": {"electron barrier": {"bar": "missed, with an error in a change of substrate of 0.63 eV, against a bar of 0.40 and 1.31 for predicting no change", "least_change_taken_as_resolved": "0.65 eV"}, "hole barrier": {"bar": "missed, with an error in a change of substrate of 0.80 eV, against a bar of 0.40 and 1.71 for predicting no change", "least_change_taken_as_resolved": "0.8 eV"}}, "failed": {"a barrier's change between two metals on one substrate": "an error of 0.44 eV, against a bar of 0.40 and 0.38 for predicting no change", "work of separation": "an error in a change of 1.04 J/m², against a bar of 0.45 and 0.54 for predicting no change"}}, "known_limit": "Against measurements of liquid metals on crystals with a gap, this method's works of separation did worse than predicting no change. They are those of ideal, clean faces, and can be many times the measured ones, above all on diamond, SiC and nitrides. Our DFT code often warns that a k-mesh, which is shifted off Γ, lacks the crystal's symmetry. For 107 bulk crystals with that warning, the HSE06 gaps were within 0.1 eV of VASP's. Its effect on the slabs is untested.", "warnings": ["Nothing tests how far the two crystals would react in time, or whether this interface could be grown. Other faces, endings or oxygen contents can give very different values."], "caution": "Some of these results are doubtful; see the notes after them.", "substrate": {"formula": "KLaS2", "space_group": "R-3m", "lattice_lengths_A": [4.272, 4.272, 21.785], "face": "(0001)", "cells_in_the_ending": 2, "outer_planes_before_relaxing": "K, S₂ at 2.1 Å", "on_the_relaxed_bare_face": "each element's outermost atom lies at a depth of 0.0 Å for K, 1.7 Å for S and 3.2 Å for La", "hse06_gap_eV": 3.45, "r2scan_rvv10_gap_without_spin_orbit_coupling_eV": 2.95, "spin_orbit_coupling_included": true, "bare_ionisation_energy_eV": 3.09, "bare_electron_affinity_eV": -0.35}, "film": {"formula": "TiGe2", "space_group": "Fddd", "lattice_lengths_A": [5.016, 8.589, 8.74], "face": "(010)", "cells_in_the_ending": 1, "outer_planes_before_relaxing": "Ge, Ti at 0.7 Å, Ge at 1.4 Å, Ge at 2.1 Å", "on_the_relaxed_bare_face": "each element's outermost atom lies at a depth of 0.0 Å for Ge and 0.8 Å for Ti", "note": "The lattice lengths are the unstrained crystal's, and the bare levels the strained film's.", "bare_work_function_eV": 4.73}, "fit": "3 cells of TiGe₂(010) on 4 of KLaS₂(0001), with [001] along [1-210], in 63.2 Å² and 102 atoms; the film is strained by −1.7% and −2.2% in the plane and +1.2% along its normal", "values": {"electron_barrier_eV": 3.08, "hole_barrier_eV": 0.37, "work_of_separation_J_per_m2": 0.29, "shortest_distance_across_A": 3.4, "interface_dipole_eV": 2.01}, "standard_errors": {}, "definitions": {"electron_barrier_eV": "The substrate's conduction edge less the Fermi level.", "hole_barrier_eV": "The Fermi level less the substrate's valence edge.", "work_of_separation_J_per_m2": "The energy to part the interface into two relaxed slabs, with the film still strained.", "shortest_distance_across_A": "The shortest distance between an atom of the substrate and one of the film.", "interface_dipole_eV": "How far joining raises the film's levels against the substrate's, from where a common vacuum level puts them."}, "search": ["the learned potential PET-MAD, with D3's dispersion, relaxed 30 placings, and has a work of separation of 0.48 J/m² for this one", "KLaS₂(0001) is made neutral by a partly filled outer plane, and ends, before relaxing and in 2 cells of its face, in K, S₂ at 2.1 Å", "TiGe₂ ends, before relaxing and in one cell of its face, in Ge, Ti at 0.7 Å, Ge at 1.4 Å, Ge at 2.1 Å"], "other_endings": [], "bonding": "shortest distance across 3.40 Å (Ge–K, the film's atom first); contacts within 1.17 times their covalent radii and 0.7 Å of both atoms' shortest: Ge–K 3.2 per nm² at 3.40 Å, Ti–K 3.2 per nm² at 3.90–3.93 Å", "structure": {"cell_A": [[-8.544, 0.0, 0.0], [4.272, -7.399, 0.0], [0.0, 0.0, 50.4]], "symbols": "K S S La La S S K K S S La La S S K K S S La La S S K K S S La La S S K K S S La La S S K K S S La La S S K Ge Ti Ge Ge Ti Ge Ge Ti Ge Ge Ti Ge Ge Ti Ge Ge Ti Ge Ge Ti Ge Ge Ti Ge Ge Ti Ge Ge Ti Ge Ge Ti Ge Ge Ti Ge Ge Ti Ge Ge Ti Ge Ge Ti Ge Ge Ti Ge Ge Ti Ge Ge Ti Ge", "substrate_atoms": 48, "positions_from_the_learned_potential_A": [[-2.17, -3.72, 7.38], [-4.25, -4.92, 9.19], [-2.17, -1.25, 9.12], [0.02, -2.46, 10.64], [-4.29, -2.48, 10.74], [-2.11, -3.68, 12.24], [-0.03, -0.02, 12.23], [-2.14, -1.23, 14.29], [-4.27, -4.93, 14.29], [-4.27, -2.47, 16.38], [0.0, -2.47, 16.38], [0.0, -0.0, 17.92], [-2.14, -3.7, 17.92], [-2.14, -1.23, 19.46], [-4.27, -4.93, 19.46], [0.0, -2.47, 21.55], [-4.27, -2.47, 21.55], [-2.16, -3.71, 23.53], [-4.25, -7.38, 23.56], [-4.29, -4.94, 25.18], [-2.12, -1.22, 25.09], [-0.03, -2.49, 26.55], [-4.23, -2.43, 26.64], [-2.07, -3.73, 28.52], [-4.31, -0.02, 7.38], [-6.38, -1.22, 9.19], [-0.04, -4.95, 9.12], [2.15, -6.16, 10.64], [-2.16, -6.18, 10.74], [0.03, -7.38, 12.24], [2.11, -3.72, 12.23], [0.0, -4.93, 14.29], [-6.41, -1.23, 14.29], [-2.14, -6.17, 16.38], [2.14, -6.17, 16.38], [2.14, -3.7, 17.92], [-4.27, -0.0, 17.92], [0.0, -4.93, 19.46], [-6.41, -1.23, 19.46], [2.14, -6.17, 21.55], [-2.14, -6.17, 21.55], [-4.3, -0.02, 23.54], [-6.38, -3.68, 23.55], [-6.43, -1.25, 25.18], [0.01, -4.93, 25.06], [2.11, -6.17, 26.55], [-2.11, -6.15, 26.62], [0.04, -7.29, 28.54], [-0.98, -0.56, 43.02], [1.14, -4.24, 42.26], [-1.01, -3.02, 41.73], [-7.42, -1.77, 41.11], [-1.01, -0.54, 40.18], [1.12, -4.24, 39.5], [-1.01, -3.0, 38.83], [-7.42, -1.77, 38.1], [-1.01, -0.54, 37.37], [1.13, -4.24, 36.63], [-1.01, -3.01, 35.91], [-7.42, -1.77, 35.18], [-1.01, -0.54, 34.5], [1.13, -4.24, 33.8], [-5.29, -5.48, 32.97], [-7.41, -1.77, 32.34], [-0.97, -0.52, 31.74], [1.02, -4.17, 30.93], [-0.98, -5.49, 43.02], [-3.14, -1.77, 42.26], [-5.28, -0.55, 41.73], [1.12, -6.71, 41.11], [-1.01, -5.47, 40.18], [-3.15, -1.77, 39.5], [-5.28, -0.54, 38.83], [1.13, -6.71, 38.1], [-1.01, -5.47, 37.37], [-3.14, -1.77, 36.63], [-5.28, -0.54, 35.91], [1.13, -6.71, 35.18], [-1.01, -5.47, 34.52], [-3.15, -1.77, 33.82], [-1.02, -3.02, 32.86], [1.16, -6.67, 32.17], [-1.01, -5.47, 31.8], [-3.1, -1.82, 31.08], [-5.26, -3.02, 43.02], [-3.14, -6.7, 42.26], [-5.28, -5.48, 41.73], [-3.15, -4.24, 41.11], [-5.28, -3.01, 40.18], [-3.15, -6.7, 39.5], [-5.28, -5.47, 38.83], [-3.15, -4.24, 38.1], [-5.28, -3.01, 37.37], [-3.14, -6.71, 36.63], [-5.28, -5.47, 35.91], [-3.15, -4.24, 35.18], [-5.28, -3.0, 34.5], [-3.15, -6.7, 33.8], [-5.26, -0.53, 32.89], [-3.18, -4.3, 32.22], [-5.3, -3.02, 31.75], [-3.02, -6.8, 30.93]], "relaxed_positions_A": [[-2.17, -3.72, 7.38], [-4.25, -4.92, 9.19], [-2.17, -1.25, 9.12], [0.02, -2.46, 10.64], [-4.29, -2.48, 10.74], [-2.11, -3.68, 12.24], [-0.03, -0.02, 12.23], [-2.14, -1.23, 14.29], [-4.27, -4.93, 14.29], [-4.27, -2.47, 16.38], [0.0, -2.47, 16.38], [0.0, 0.0, 17.92], [-2.14, -3.7, 17.92], [-2.14, -1.23, 19.46], [-4.27, -4.93, 19.46], [0.0, -2.47, 21.55], [-4.27, -2.47, 21.55], [-2.17, -3.71, 23.61], [-4.25, -7.38, 23.63], [-4.3, -4.94, 25.22], [-2.13, -1.22, 25.13], [-0.03, -2.49, 26.64], [-4.24, -2.44, 26.73], [-2.08, -3.72, 28.52], [-4.31, -0.02, 7.38], [-6.38, -1.22, 9.19], [-0.04, -4.95, 9.12], [2.15, -6.16, 10.64], [-2.16, -6.18, 10.74], [0.03, -7.38, 12.24], [2.11, -3.72, 12.23], [0.0, -4.93, 14.29], [-6.41, -1.23, 14.29], [-2.14, -6.17, 16.38], [2.14, -6.17, 16.38], [2.14, -3.7, 17.92], [-4.27, 0.0, 17.92], [0.0, -4.93, 19.46], [-6.41, -1.23, 19.46], [2.14, -6.17, 21.55], [-2.14, -6.17, 21.55], [-4.3, -0.02, 23.61], [-6.38, -3.68, 23.62], [-6.43, -1.25, 25.22], [0.01, -4.92, 25.11], [2.09, -6.18, 26.64], [-2.11, -6.14, 26.69], [0.0, -7.33, 28.53], [-0.98, -0.56, 43.05], [1.14, -4.24, 42.3], [-1.0, -3.02, 41.77], [-7.42, -1.78, 41.14], [-1.01, -0.54, 40.21], [1.13, -4.24, 39.54], [-1.01, -3.01, 38.87], [-7.41, -1.78, 38.13], [-1.0, -0.54, 37.41], [1.13, -4.24, 36.67], [-1.01, -3.01, 35.91], [-7.41, -1.78, 35.21], [-1.0, -0.54, 34.5], [1.13, -4.24, 33.8], [-5.28, -5.48, 32.98], [-7.41, -1.78, 32.27], [-0.96, -0.52, 31.75], [1.06, -4.21, 30.93], [-0.98, -5.49, 43.05], [-3.13, -1.77, 42.3], [-5.28, -0.55, 41.77], [1.13, -6.71, 41.14], [-1.01, -5.48, 40.21], [-3.14, -1.78, 39.54], [-5.28, -0.54, 38.87], [1.13, -6.71, 38.13], [-1.0, -5.48, 37.41], [-3.14, -1.78, 36.67], [-5.27, -0.54, 35.91], [1.14, -6.71, 35.23], [-1.0, -5.48, 34.54], [-3.14, -1.77, 33.84], [-1.03, -3.01, 32.9], [1.16, -6.66, 32.16], [-1.0, -5.47, 31.84], [-3.11, -1.79, 31.12], [-5.25, -3.03, 43.05], [-3.13, -6.71, 42.3], [-5.28, -5.49, 41.77], [-3.14, -4.24, 41.14], [-5.28, -3.01, 40.21], [-3.14, -6.71, 39.54], [-5.28, -5.47, 38.87], [-3.14, -4.24, 38.13], [-5.27, -3.01, 37.41], [-3.14, -6.71, 36.67], [-5.28, -5.48, 35.92], [-3.14, -4.24, 35.23], [-5.28, -3.01, 34.5], [-3.14, -6.71, 33.81], [-5.26, -0.54, 32.91], [-3.17, -4.31, 32.17], [-5.3, -3.03, 31.75], [-3.04, -6.76, 30.94]], "largest_force_eV_per_A": 0.019}, "notes_on_the_results": {"warnings": ["KLaS₂'s bare levels, and so the dipole, are those of its partly filled plane, and may be far from a real surface's. So may the line-up, where the crystals hardly bond."]}, "run_times": ["structure search with the learned potential PET-MAD and D3 (102 atoms): 98 s on 16 vCPUs (AMD EPYC).", "r²SCAN+rVV10 potentials and edges of a bulk crystal in our DFT code (4 atoms): 7 s on 16 vCPUs (AMD EPYC).", "HSE06 band edges of a bulk crystal in our DFT code (4 atoms): 8 s on 16 vCPUs (AMD EPYC).", "r²SCAN+rVV10 relaxation of a slab in our DFT code, 3 runs (48 to 102 atoms): 39 to 539 s each on 16 vCPUs (AMD EPYC, Intel Xeon).", "r²SCAN+rVV10 single point of a slab in our DFT code, 3 runs (48 to 102 atoms): 64 to 375 s each on 16 vCPUs (Intel Xeon)."]}